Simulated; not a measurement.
{"property": "segregation of a dopant, solute or vacancy to a planar fault", "host": "GaAs", "host_structure": "zinc-blende", "fault": "antiphase boundary on (1 1 0)", "guest": "Sc on a site of Ga, neutral", "series": ["Guests on sites of Ga at the antiphase boundary on (1 1 0) in zinc-blende GaAs"], "definition": "A segregation energy is that of the cell with the guest at a site, less that with it at the reference, 9.1 Å from the fault's middle. A negative one means that the fault binds the guest. The two elements change places across the boundary, so that as built like atoms bond, as many of each. As the clean fault relaxed, its two sides moved 0.3 Å sideways from the ideal structure's. The record is for this charge alone, which needn't be the stable one.", "method": "r²SCAN in VASP 6.6.1, with plane waves and PAW, in a fixed periodic cell of 216 sites, in which the faults lie 18 Å apart and the guest 11.3 Å from its images. The learned potential PET-MAD, which knows no charge, relaxed 20 starts, with the guest or its neighbours pushed off each site. r²SCAN relaxed every atom, from each ideal site, shaken and without symmetry. It took the PAW files As, Ga and Sc_sv, and our own optimiser moved the atoms. Any Bader charges are critic2's, on VASP's grid, and any moments are within the PAW spheres. The plane waves had a cutoff of 350 eV, with Gaussian smearing of 0.01 eV, and energies are taken to zero width. The k-mesh was 2×2×1, shifted off Γ. Each final structure was run with and without spin, unless it had closed shells and a gap of over 0.4 eV, and the lower state kept. HSE06 and PBEsol repeated the main sites as single points on r²SCAN's structures, at 350 and 350 eV. The structures were scaled by 1.002 for PBEsol, which brings the pure host to that functional's own volume. HSE06 began from r²SCAN's spin, at the one k-point (¼, ¼, ¼) and with a coarser grid for the orbitals, and its energies add r²SCAN's change from those to its own mesh and grid. There is no spin–orbit coupling, and no vibration or temperature. Neighbours are listed out to 3.00 Å, or to 1.22 times the nearest one's distance if that is more. The clean fault's and the perfect crystal's values are from smaller cells, with their own meshes and cutoffs.", "known_errors": "No segregation energy has been checked against a measurement. Wider or longer cells moved ten guests' energies by 0.003 eV (3%) on average, and at most by 0.019. A search with about three times the starts, and harder shakes, changed one of 32 cases drawn at random by over 0.01 eV: an interstitial H, by 0.08. None of those guests had a lone pair. Any checks and tests that are quoted were made in another program, our DFT code, on like cells. On 33 cases in semiconductors, the two programs' segregation energies differed on average by 0.005 eV (2%) in r²SCAN and 0.004 (2%) in HSE06, and at most by 0.04 of 1.5 eV.", "doubts": ["Some of these results are doubtful; see the notes after them."], "segregation_energy_on_the_site_nearest_the_fault's_middle_eV": {"r2SCAN": 0.781, "HSE06": 0.769, "PBEsol": 0.708}, "agreement": "The methods agree on the sign. They span 0.073, or 10% of their mean size.", "lowest_site_near_the_fault": {"height_ang": -3.02, "segregation_energy_eV": {"r2SCAN": -0.104, "HSE06": -0.1, "PBEsol": -0.1}}, "sites": [{"height_ang": -0.95, "segregation_energy_eV": {"r2SCAN": 0.781, "HSE06": 0.769, "PBEsol": 0.708}, "r2SCAN": {"without_the_guest": {"neighbours_ang": "1 Ga at 2.415, 1 As at 2.460, 2 As at 2.480"}, "neighbours_ang": "1 As at 2.583, 2 As at 2.598, 1 Ga at 2.660", "move_off_the_site_ang": 0.24, "bader_charge_e": 1.6, "gap_on_a_mesh_that_misses_the_band_edges_eV": 1.32}}, {"height_ang": -3.02, "segregation_energy_eV": {"r2SCAN": -0.104, "HSE06": -0.1, "PBEsol": -0.1}, "r2SCAN": {"without_the_guest": {"neighbours_ang": "2 As at 2.452, 1 As at 2.465, 1 As at 2.487"}, "neighbours_ang": "2 As at 2.590, 1 As at 2.605, 1 As at 2.624", "move_off_the_site_ang": 0.05, "bader_charge_e": 1.6, "gap_on_a_mesh_that_misses_the_band_edges_eV": 1.35}}, {"height_ang": -5.05, "segregation_energy_eV": {"r2SCAN": -0.003}, "r2SCAN": {"without_the_guest": {"neighbours_ang": "1 As at 2.446, 1 As at 2.451, 2 As at 2.456"}, "neighbours_ang": "3 As at 2.588, 1 As at 2.596", "move_off_the_site_ang": 0.02, "bader_charge_e": 1.6, "gap_on_a_mesh_that_misses_the_band_edges_eV": 1.36}}, {"height_ang": -7.03, "segregation_energy_eV": {"r2SCAN": -0.043}, "r2SCAN": {"without_the_guest": {"neighbours_ang": "2 As at 2.455, 2 As at 2.462"}, "neighbours_ang": "2 As at 2.593, 2 As at 2.602", "move_off_the_site_ang": 0.03, "bader_charge_e": 1.6, "gap_on_a_mesh_that_misses_the_band_edges_eV": 1.38}}, {"height_ang": 9.05, "role": "the reference", "stands_at_eV": 0.0, "r2SCAN": {"without_the_guest": {"neighbours_ang": "4 As at 2.454"}, "neighbours_ang": "4 As at 2.591", "move_off_the_site_ang": 0.0, "bader_charge_e": 1.6, "gap_on_a_mesh_that_misses_the_band_edges_eV": 1.38}}], "relaxation_volume_at_the_reference_from_the_cell's_pressure_r2SCAN_ang3": 11.7, "clean_fault_r2SCAN": {"energy_mJ_per_m2": 497, "expansion_along_the_normal_ang": 0.044, "volume_for_each_site_ang3": 22.86}, "perfect_crystal_r2SCAN": {"space_group": "F-43m (216)", "unstrained_cell_to_which_the_indices_refer": {"a_ang": 5.672, "b_ang": 5.672, "c_ang": 5.672, "alpha": 90.0, "beta": 90.0, "gamma": 90.0}, "bulk_modulus_at_fixed_shape_and_sites_GPa": 74, "unstrained_gap_on_its_own_denser_mesh_eV": 0.98}, "structures_r2SCAN": {"about": "The atoms are those nearest the guest, in Å from it, with z along the fault's normal.", "cell_ang": [[0.0, 11.344, 0.0], [-12.032, 0.0, 0.0], [0.0, 0.0, 36.183]], "at_a_height_of_-0.95_ang": ["Sc 0.000 0.000 0.000", "As 0.001 -1.567 -2.054", "As 2.176 1.418 0.055", "As -2.175 1.419 0.055", "Ga 0.001 -1.729 2.021", "As 2.027 2.576 2.197", "As -2.026 2.576 2.197", "Ga 0.001 -0.065 -3.983", "Ga -2.045 2.858 -1.953", "Ga 2.046 2.857 -1.953", "Ga -2.032 -2.916 -1.937", "Ga 2.033 -2.916 -1.937", "Ga -4.043 -0.187 0.168", "Ga 4.044 -0.187 0.168", "As 0.000 -0.425 4.142", "As 2.015 -3.173 2.178", "As -2.014 -3.173 2.178", "Ga 0.000 4.004 2.057"], "at_the_reference": ["Sc 0.000 0.000 0.000", "As 2.103 -1.513 0.002", "As -2.103 -1.513 0.001", "As 0.000 1.501 -2.112", "As 0.000 1.500 2.115", "Ga 4.028 -0.011 0.002", "Ga -4.029 -0.011 0.002", "Ga -0.001 0.004 -4.042", "Ga 0.000 0.004 4.046", "Ga 2.024 2.868 -2.044", "Ga -2.024 2.868 -2.043", "Ga 2.023 2.868 2.047", "Ga -2.023 2.868 2.047", "Ga 2.031 -2.877 -2.032", "Ga -2.033 -2.877 -2.032", "Ga 2.032 -2.877 2.035", "Ga -2.032 -2.877 2.035"]}, "notes_on_the_results": {"doubts": ["The two farthest sites differ by 0.043 eV, or 6% of the largest energy near the fault, so the reference is that uncertain."]}, "run_times": ["r²SCAN relaxation of the perfect crystal, in VASP (2 atoms): 119 s on 16 vCPUs (AMD EPYC).", "a search of a boundary's structures on the learned potential PET-MAD (36 atoms): 44 s on 16 vCPUs (AMD EPYC).", "r²SCAN relaxation of a fault, with single points of it and of the perfect crystal, in VASP (36 atoms): 2,932 s on 32 vCPUs (AMD EPYC).", "a search of a guest's sites and forms on the learned potential PET-MAD (216 atoms): 160 s on 16 vCPUs (AMD EPYC).", "r²SCAN runs of the wide cell without a guest, in VASP, 2 runs (216 atoms): 471 to 3,442 s each on 32 vCPUs (AMD EPYC, Intel Xeon).", "r²SCAN relaxation and single point of a guest at one site, in VASP, 5 runs (216 atoms): 1,576 to 2,411 s each on 32 vCPUs (AMD EPYC).", "HSE06 single points on r²SCAN's structures, in VASP, 3 runs (216 atoms): 2,912 to 3,839 s each on 32 vCPUs (AMD EPYC, Intel Xeon).", "PBEsol search for the perfect crystal's volume, in VASP (2 atoms): 22 s on 16 vCPUs (Intel Xeon).", "PBEsol single points on r²SCAN's structures, in VASP, 3 runs (216 atoms): 204 to 970 s each on 32 vCPUs (AMD EPYC)."]}